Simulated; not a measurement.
{"material": "Pmc2₁ AlGaN₂(100) [wurtzite (11-20)] on Cmc2₁ Ca₃Ti₂O₇(110)", "family": "junctions of semiconductors and insulators", "design": {"substrate": "Ca3Ti2O7", "film": "AlGaN2", "fit": 1}, "method": "One abrupt interface between two stoichiometric slabs in vacuum, at 0 K, with the film strained to the substrate. Indices are on the axes of each space group's standard setting. Each crystal was relaxed beforehand in r²SCAN+rVV10 in VASP. The learned potential PET-MAD ranked its faces and endings, and with D3 chose the arrangement, and but for magnetic metals and some other magnets set the film's thinning and inner displacements and each slab's far face, which DFT holds as they are. r²SCAN+rVV10 in our DFT code (PAW, 480 eV, dipole correction) relaxed up to 6 Å on each side of the interface, and the same atoms of each slab alone, for up to three pairs of endings. The values are those of the pair with the highest work of separation less the cost of its two cuts, which is the potential's less what the bare slabs gain in DFT. Band edges are those of the unstrained bulk crystals in HSE06, plus any spin–orbit shift from r²SCAN in VASP, lined up by the atoms' potentials in each slab's middle, and followed to the interface along any field there.", "check_against_measurements": {"summary": "The valence offsets were compared with published measurements on 103 pairs, whatever face was measured, and the conduction offsets on 40, many of them derived from measured gaps. They were 0.91 and 0.93 eV off (root mean square). Half of the valence offsets were within 0.38 eV, but 19 missed by over 1 eV, and the worst by 3.9 eV. Sorted afterwards, those with a face that is said to be made neutral by a partly filled plane, or with a warning of a field, did no better than predicting no change, and those with a gap of over 6 eV were about 1.2 eV off. The work and the dipole are unchecked. About a fifth of the library was added after this comparison: most of its magnets, ordered alloys and semimetals, every crystal of over 24 atoms, and those with Pr, Nd or a noble gas.", "properties": {"valence offset": {"bar": "missed, with a mean error in a change of 0.92 eV, against a bar of 0.35 and 1.76 for predicting no change", "least_change_taken_as_resolved": "0.95 eV"}, "conduction offset": {"bar": "missed, with a mean error in a change of 0.70 eV, against a bar of 0.35 and 1.42 for predicting no change", "least_change_taken_as_resolved": "0.95 eV"}}}, "known_limit": "Our DFT code often warns that a k-mesh, which is shifted off Γ, lacks the crystal's symmetry. For 107 bulk crystals with that warning, the HSE06 gaps were within 0.1 eV of VASP's. Its effect on the slabs is untested.", "warnings": ["Under this face, AlGaN₂'s ordered cell has planes with unlike shares of Ga and Al, where a random alloy's are alike. So its bare levels and the values belong to this ordering and ending, and needn't be the alloy's.", "AlGaN₂ is a small ordered cell, which stands for a crystal whose mixed atoms are usually disordered. Its gap and band edges may differ from a random one's by a few tenths of an eV.", "Nothing tests how far the two crystals would react in time, or whether this interface could be grown. Other faces, endings or oxygen contents can give very different values."], "caution": "Some of these results are doubtful; see the notes after them.", "substrate": {"formula": "Ca3Ti2O7", "space_group": "Cmc2_1", "lattice_lengths_A": [19.41, 5.4, 5.436], "face": "(110)", "cells_in_the_ending": 1, "outer_planes_before_relaxing": "O, CaO at 0.9 Å, TiO₂ at 1.2 Å, Ca at 1.7 Å (the cut goes through a plane of CaO₂, and leaves it partly filled, with O)", "on_the_relaxed_bare_face": "each element's outermost atom lies at a depth of 0.0 Å for O, 0.5 Å for Ca and 0.9 Å for Ti", "hse06_gap_eV": 4.03, "r2scan_rvv10_gap_without_spin_orbit_coupling_eV": 2.87, "spin_orbit_coupling_included": false, "bare_ionisation_energy_eV": 6.85, "bare_electron_affinity_eV": 2.82}, "film": {"formula": "AlGaN2", "space_group": "Pmc2_1", "lattice_lengths_A": [3.141, 5.435, 5.088], "face": "(100)", "cells_in_the_ending": 1, "outer_planes_before_relaxing": "Al₂N₂, Ga₂N₂ at 1.6 Å", "on_the_relaxed_bare_face": "each element's outermost atom lies at a depth of 0.0 Å for N, 0.2 Å for Al and 1.5 Å for Ga", "note": "The lattice lengths are the unstrained crystal's, and the bare levels the strained film's.", "hse06_gap_eV": 4.39, "r2scan_rvv10_gap_without_spin_orbit_coupling_eV": 3.55, "spin_orbit_coupling_included": true, "bare_ionisation_energy_eV": 6.67, "bare_electron_affinity_eV": 2.28}, "fit": "2 cells of AlGaN₂(100) on 1 of Ca₃Ti₂O₇(110), with [010] along [001], in 54.8 Å² and 192 atoms; the film is strained by +0.0% and −1.0% in the plane and +0.4% along its normal", "values": {"valence_offset_eV": 1.16, "conduction_offset_eV": 1.52, "work_of_separation_J_per_m2": 2.57, "shortest_distance_across_A": 1.75, "interface_dipole_eV": 0.97, "alignment": "staggered (type II), with the lower conduction edge in Ca₃Ti₂O₇ and the higher valence edge in AlGaN₂"}, "standard_errors": {}, "definitions": {"valence_offset_eV": "The film's valence edge less the substrate's.", "conduction_offset_eV": "The film's conduction edge less the substrate's.", "work_of_separation_J_per_m2": "The energy to part the interface into two relaxed slabs, with the film still strained.", "shortest_distance_across_A": "The shortest distance between an atom of the substrate and one of the film.", "interface_dipole_eV": "How far joining raises the film's levels against the substrate's, from where a common vacuum level puts them."}, "search": ["the learned potential PET-MAD, with D3's dispersion, relaxed 32 placings of 2 pairs of endings, and has a work of separation of 2.67 J/m² for this one", "Ca₃Ti₂O₇ ends, before relaxing and in one cell of its face, in O, CaO at 0.9 Å, TiO₂ at 1.2 Å, Ca at 1.7 Å (the cut goes through a plane of CaO₂, and leaves it partly filled, with O)", "AlGaN₂ ends, before relaxing and in one cell of its face, in Al₂N₂, Ga₂N₂ at 1.6 Å", "AlGaN₂'s indices are on its ordered cell's axes, and its (100) is the (11-20) face of its parent wurtzite"], "other_endings": ["in the same DFT with AlGaN₂ ending in Ga₂N₂, Al₂N₂ at 1.6 Å, which ranks 0.67 J/m² behind: valence offset +0.95 eV, conduction offset +1.30 eV, dipole +1.05 eV and work of separation 1.89 J/m², with a bare ionisation energy of 6.96 eV for AlGaN₂ and Ga–O nearest across (its joined cell's furthest atom, of Ca, moved 0.72 Å)"], "bonding": "shortest distance across 1.75 Å (Al–O, the film's atom first); contacts within 1.17 times their covalent radii and 0.7 Å of both atoms' shortest: Al–O 7.3 per nm² at 1.75–1.86 Å, N–Ti 3.7 per nm² at 1.97–2.19 Å, N–Ca 3.7 per nm² at 2.25–2.39 Å", "structure": {"cell_A": [[5.436, 0.0, 0.0], [0.0, 10.074, 0.0], [0.0, 0.0, 53.76]], "symbols": "O Ca O Ti O O Ca Ti O Ca O O O O Ca O Ti Ca O O Ti O O Ca Ca O O Ti O O Ca Ti O Ca O O O O Ca O Ti Ca O O Ti O O Ca Ca O O Ti O O Ca Ti O Ca O O O O Ca O Ti Ca O O Ti O O Ca Ca O O Ti O O Ca Ti O Ca O O O O Ca O Ti Ca O O Ti O Ca O Ga Ga N N Al Al N N Ga Ga N N Al Al N N Ga Ga N N Al Al N N Ga Ga N N Al Al N N Ga Ga N N Al Al N N Ga Ga N N Al Al N N Ga Ga N N Al Al N N Ga Ga N N Al Al N N Ga Ga N N Al Al N N Ga Ga N N Al Al N N Ga Ga N N Al Al N N Ga Ga N N Al Al N N", "substrate_atoms": 96, "positions_from_the_learned_potential_A": [[0.67, 6.78, 7.37], [4.97, 8.64, 7.87], [2.7, 8.67, 7.83], [2.2, 6.96, 8.28], [0.71, 3.11, 8.42], [2.76, 5.07, 8.28], [5.05, 5.19, 8.64], [2.2, 3.51, 9.28], [4.13, 7.17, 9.48], [5.0, 1.82, 9.9], [1.42, 7.28, 9.92], [5.38, 9.63, 9.86], [2.66, 1.77, 9.94], [4.1, 4.01, 10.38], [2.33, 9.5, 10.13], [1.4, 4.24, 10.76], [5.17, 7.89, 10.86], [2.71, 6.07, 11.42], [5.12, 6.19, 11.8], [3.68, 8.54, 11.86], [5.16, 4.23, 11.89], [5.38, 2.29, 12.1], [0.96, 8.61, 12.29], [2.32, 2.56, 12.28], [5.03, 0.26, 13.05], [3.67, 4.31, 13.06], [2.61, 0.53, 13.28], [2.49, 8.68, 13.46], [0.95, 4.42, 13.47], [2.43, 6.72, 13.61], [5.43, 6.82, 14.0], [2.49, 4.96, 14.5], [4.09, 8.7, 14.64], [5.03, 3.32, 15.0], [1.37, 8.81, 15.05], [5.33, 1.07, 15.23], [2.61, 3.21, 15.33], [4.09, 5.55, 15.52], [2.31, 0.96, 15.57], [1.37, 5.66, 15.92], [5.21, 9.4, 16.07], [2.71, 7.53, 16.56], [5.15, 7.64, 16.95], [3.67, 9.93, 17.1], [5.21, 5.68, 17.1], [5.33, 3.76, 17.29], [0.95, 10.05, 17.51], [2.31, 4.02, 17.52], [5.03, 1.71, 18.25], [3.67, 5.76, 18.26], [2.61, 1.98, 18.48], [2.49, 0.05, 18.67], [0.95, 5.87, 18.67], [2.43, 8.16, 18.82], [5.43, 8.27, 19.21], [2.49, 6.4, 19.7], [4.09, 0.07, 19.85], [5.03, 4.77, 20.2], [1.37, 0.18, 20.25], [5.33, 2.52, 20.43], [2.61, 4.66, 20.54], [4.09, 7.0, 20.72], [2.31, 2.41, 20.77], [1.37, 7.11, 21.12], [5.21, 0.77, 21.27], [2.71, 8.98, 21.76], [5.15, 9.09, 22.15], [3.67, 1.31, 22.3], [5.21, 7.13, 22.3], [5.33, 5.2, 22.49], [0.94, 1.41, 22.74], [2.31, 5.45, 22.7], [4.99, 3.08, 23.51], [3.6, 7.24, 23.33], [2.63, 3.38, 23.64], [2.42, 1.49, 23.93], [0.9, 7.38, 23.83], [2.44, 9.61, 24.04], [5.38, 9.76, 24.41], [2.51, 7.86, 24.77], [4.01, 1.56, 25.26], [5.08, 6.13, 25.24], [1.33, 1.64, 25.45], [5.3, 3.89, 25.8], [2.57, 5.93, 25.34], [4.12, 8.27, 25.76], [2.21, 3.78, 25.8], [1.36, 8.41, 26.33], [4.91, 2.44, 26.84], [2.7, 0.3, 26.91], [5.18, 0.43, 27.55], [3.26, 2.87, 27.59], [5.24, 8.43, 27.49], [5.12, 6.35, 27.49], [2.8, 6.6, 27.42], [3.51, 8.49, 28.19], [3.29, 6.17, 46.21], [4.77, 8.69, 46.21], [3.07, 7.98, 46.39], [4.98, 0.42, 46.39], [2.19, 8.57, 44.88], [0.43, 6.05, 44.87], [2.18, 0.38, 44.85], [0.44, 7.93, 44.85], [3.12, 6.05, 43.25], [4.93, 8.57, 43.25], [3.07, 8.01, 43.27], [4.98, 0.45, 43.27], [2.21, 8.57, 41.69], [0.41, 6.05, 41.69], [2.18, 0.38, 41.69], [0.44, 7.93, 41.69], [3.11, 6.06, 40.12], [4.94, 8.56, 40.12], [3.08, 8.01, 40.12], [4.97, 0.44, 40.12], [2.22, 8.58, 38.54], [0.41, 6.05, 38.54], [2.19, 0.39, 38.54], [0.45, 7.93, 38.54], [3.11, 6.06, 36.97], [4.94, 8.56, 36.97], [3.08, 8.01, 36.97], [4.97, 0.44, 36.97], [2.22, 8.58, 35.39], [0.41, 6.05, 35.39], [2.19, 0.39, 35.39], [0.45, 7.93, 35.39], [3.12, 6.04, 33.81], [4.95, 8.57, 33.83], [3.11, 7.99, 33.87], [4.98, 0.46, 33.81], [2.23, 8.57, 32.34], [0.4, 6.03, 32.23], [2.18, 0.38, 32.28], [0.47, 7.92, 32.29], [3.08, 6.0, 30.64], [4.97, 8.58, 30.74], [3.15, 7.96, 30.84], [4.95, 0.45, 30.69], [2.31, 8.78, 29.44], [0.42, 6.1, 29.11], [2.15, 0.48, 29.22], [0.64, 8.01, 29.21], [3.29, 1.14, 46.21], [4.77, 3.65, 46.21], [3.07, 2.94, 46.39], [4.98, 5.46, 46.39], [2.19, 3.53, 44.88], [0.43, 1.02, 44.87], [2.18, 5.41, 44.85], [0.44, 2.89, 44.85], [3.12, 1.02, 43.25], [4.93, 3.54, 43.25], [3.07, 2.97, 43.27], [4.98, 5.49, 43.27], [2.21, 3.54, 41.69], [0.41, 1.01, 41.69], [2.18, 5.42, 41.69], [0.44, 2.9, 41.69], [3.11, 1.02, 40.12], [4.94, 3.53, 40.12], [3.08, 2.97, 40.12], [4.97, 5.48, 40.12], [2.22, 3.54, 38.54], [0.41, 1.01, 38.54], [2.19, 5.43, 38.54], [0.45, 2.89, 38.54], [3.11, 1.02, 36.97], [4.94, 3.53, 36.97], [3.08, 2.97, 36.97], [4.97, 5.48, 36.97], [2.22, 3.54, 35.39], [0.41, 1.01, 35.39], [2.19, 5.43, 35.39], [0.45, 2.89, 35.39], [3.12, 1.03, 33.83], [4.96, 3.53, 33.78], [3.09, 2.97, 33.8], [4.97, 5.47, 33.8], [2.23, 3.54, 32.21], [0.42, 1.03, 32.24], [2.17, 5.41, 32.24], [0.45, 2.91, 32.15], [3.12, 1.07, 30.7], [4.97, 3.53, 30.49], [3.11, 2.99, 30.63], [4.95, 5.48, 30.61], [2.22, 3.44, 29.03], [0.42, 0.99, 29.15], [2.09, 5.3, 29.11], [0.42, 2.84, 28.77]], "relaxed_positions_A": [[0.67, 6.78, 7.37], [4.97, 8.64, 7.87], [2.7, 8.67, 7.83], [2.2, 6.96, 8.28], [0.71, 3.11, 8.42], [2.76, 5.07, 8.28], [5.05, 5.19, 8.64], [2.2, 3.51, 9.28], [4.13, 7.17, 9.48], [5.0, 1.82, 9.9], [1.42, 7.28, 9.92], [5.38, 9.63, 9.86], [2.66, 1.77, 9.94], [4.1, 4.01, 10.38], [2.33, 9.5, 10.13], [1.4, 4.24, 10.76], [5.17, 7.89, 10.86], [2.71, 6.07, 11.42], [5.12, 6.19, 11.8], [3.68, 8.54, 11.86], [5.16, 4.23, 11.89], [5.38, 2.29, 12.1], [0.96, 8.61, 12.29], [2.32, 2.56, 12.28], [5.03, 0.26, 13.05], [3.67, 4.31, 13.06], [2.61, 0.53, 13.28], [2.49, 8.68, 13.46], [0.95, 4.42, 13.47], [2.43, 6.72, 13.61], [5.43, 6.82, 14.0], [2.49, 4.96, 14.5], [4.09, 8.7, 14.64], [5.03, 3.32, 15.0], [1.37, 8.81, 15.05], [5.33, 1.07, 15.23], [2.61, 3.21, 15.33], [4.09, 5.55, 15.52], [2.31, 0.96, 15.57], [1.37, 5.66, 15.92], [5.21, 9.4, 16.07], [2.71, 7.53, 16.56], [5.15, 7.64, 16.95], [3.67, 9.93, 17.1], [5.21, 5.68, 17.1], [5.33, 3.76, 17.29], [0.95, 10.05, 17.51], [2.31, 4.02, 17.52], [5.03, 1.71, 18.25], [3.67, 5.76, 18.26], [2.61, 1.98, 18.48], [2.49, 0.05, 18.67], [0.95, 5.87, 18.67], [2.43, 8.16, 18.82], [5.43, 8.27, 19.21], [2.49, 6.4, 19.7], [4.09, 0.07, 19.85], [5.03, 4.77, 20.2], [1.37, 0.18, 20.25], [5.33, 2.52, 20.43], [2.61, 4.66, 20.54], [4.09, 7.0, 20.72], [2.31, 2.41, 20.77], [1.37, 7.11, 21.12], [5.21, 0.77, 21.27], [2.71, 8.98, 21.76], [5.15, 9.09, 22.15], [3.67, 1.31, 22.3], [5.21, 7.13, 22.3], [5.33, 5.2, 22.49], [0.93, 1.4, 22.74], [2.32, 5.45, 22.71], [4.99, 3.08, 23.51], [3.6, 7.24, 23.33], [2.62, 3.38, 23.63], [2.42, 1.49, 23.93], [0.9, 7.39, 23.83], [2.45, 9.61, 24.04], [5.38, 9.76, 24.42], [2.51, 7.86, 24.77], [4.01, 1.56, 25.26], [5.09, 6.13, 25.24], [1.32, 1.64, 25.45], [5.29, 3.89, 25.79], [2.55, 5.93, 25.34], [4.12, 8.26, 25.77], [2.21, 3.78, 25.8], [1.36, 8.42, 26.33], [4.92, 2.44, 26.84], [2.71, 0.3, 26.9], [5.18, 0.43, 27.56], [3.26, 2.86, 27.59], [5.24, 8.43, 27.49], [5.12, 6.36, 27.5], [2.79, 6.61, 27.41], [3.51, 8.5, 28.2], [3.29, 6.17, 46.22], [4.77, 8.69, 46.23], [3.07, 7.98, 46.41], [4.98, 0.42, 46.41], [2.19, 8.57, 44.89], [0.43, 6.05, 44.89], [2.19, 0.38, 44.86], [0.44, 7.93, 44.86], [3.12, 6.06, 43.26], [4.94, 8.57, 43.26], [3.08, 8.01, 43.28], [4.99, 0.45, 43.28], [2.21, 8.58, 41.7], [0.41, 6.05, 41.7], [2.18, 0.39, 41.7], [0.45, 7.94, 41.71], [3.12, 6.06, 40.13], [4.95, 8.57, 40.13], [3.09, 8.01, 40.13], [4.97, 0.44, 40.13], [2.22, 8.58, 38.56], [0.41, 6.05, 38.56], [2.19, 0.39, 38.56], [0.45, 7.93, 38.56], [3.12, 6.06, 36.98], [4.95, 8.57, 36.98], [3.09, 8.01, 36.98], [4.97, 0.44, 36.98], [2.22, 8.58, 35.4], [0.41, 6.05, 35.4], [2.19, 0.39, 35.4], [0.45, 7.93, 35.4], [3.12, 6.05, 33.82], [4.95, 8.58, 33.84], [3.11, 7.99, 33.88], [4.98, 0.46, 33.82], [2.24, 8.57, 32.35], [0.4, 6.04, 32.24], [2.19, 0.38, 32.29], [0.48, 7.92, 32.29], [3.08, 6.0, 30.64], [4.98, 8.58, 30.74], [3.16, 7.96, 30.85], [4.96, 0.45, 30.7], [2.31, 8.78, 29.44], [0.43, 6.1, 29.12], [2.15, 0.49, 29.22], [0.65, 8.0, 29.21], [3.29, 1.14, 46.22], [4.77, 3.66, 46.23], [3.07, 2.94, 46.41], [4.98, 5.46, 46.41], [2.19, 3.54, 44.89], [0.43, 1.02, 44.89], [2.19, 5.42, 44.86], [0.44, 2.9, 44.86], [3.12, 1.02, 43.26], [4.94, 3.54, 43.26], [3.08, 2.97, 43.28], [4.99, 5.49, 43.28], [2.21, 3.54, 41.7], [0.41, 1.02, 41.7], [2.18, 5.42, 41.7], [0.45, 2.9, 41.71], [3.12, 1.02, 40.13], [4.95, 3.53, 40.13], [3.09, 2.97, 40.13], [4.97, 5.48, 40.13], [2.22, 3.54, 38.56], [0.41, 1.01, 38.56], [2.19, 5.43, 38.56], [0.45, 2.9, 38.56], [3.12, 1.02, 36.98], [4.95, 3.53, 36.98], [3.09, 2.97, 36.98], [4.97, 5.48, 36.98], [2.22, 3.54, 35.4], [0.41, 1.01, 35.4], [2.19, 5.43, 35.4], [0.45, 2.9, 35.4], [3.12, 1.03, 33.84], [4.96, 3.53, 33.79], [3.09, 2.98, 33.81], [4.98, 5.48, 33.82], [2.23, 3.55, 32.22], [0.42, 1.03, 32.25], [2.18, 5.42, 32.25], [0.45, 2.91, 32.16], [3.12, 1.07, 30.71], [4.97, 3.54, 30.5], [3.11, 2.99, 30.64], [4.95, 5.49, 30.62], [2.23, 3.44, 29.03], [0.42, 1.0, 29.15], [2.1, 5.3, 29.11], [0.42, 2.85, 28.78]], "largest_force_eV_per_A": 0.053}, "notes_on_the_results": {"warnings": ["Ca₃Ti₂O₇'s bare levels, and so the dipole, are those of its partly filled plane, and may be far from a real surface's. So may the line-up, where the crystals hardly bond."]}, "run_times": ["structure search with the learned potential PET-MAD and D3 (192 atoms): 563 s on 16 vCPUs (AMD EPYC).", "r²SCAN+rVV10 potentials and edges of a bulk crystal in our DFT code, 2 runs (8 to 24 atoms): 5 to 9 s each on 16 vCPUs (AMD EPYC).", "HSE06 band edges of a bulk crystal in our DFT code (24 atoms): 19 s on 60 vCPUs (AMD EPYC).", "HSE06 band edges of a bulk crystal in our DFT code (8 atoms): 7 s on 16 vCPUs (AMD EPYC).", "r²SCAN+rVV10 relaxation of a slab in our DFT code, 5 runs (96 to 192 atoms): 57 to 524 s each on 16 vCPUs (AMD EPYC).", "r²SCAN+rVV10 single point of a slab in our DFT code, 5 runs (96 to 192 atoms): 35 to 181 s each on 16 vCPUs (AMD EPYC)."]}